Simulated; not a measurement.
{"reaction": "W((CH3)3CN)2(N(CH3)2)2 + H → W((CH3)3CN)2(CH3NCH2)(N(CH3)2) + H2", "what": "Abstraction in the gas: H takes H from C.", "abbreviations": {"(CH3)3CN": "tert-butylimido, bound by N"}, "about": "One reaction of two uncharged molecules in the gas. The first is a precursor for atomic layer or chemical vapour deposition, a fragment of one or the product of its earlier exchanges, and the other a co-reactant, etchant, by-product or radical that it may meet. Such reactions run where doses overlap, and are only analogues of those on a surface. The reaction was listed by rule, so the same pair may react faster in another way, and its molecules may never have been made. Each is taken as a monomer, though some, such as BH3 and many of Al's, dimerise. Formulas show which atoms are joined, and no multiple bonds.", "method": {"program": "PySCF 2.15.1, in Gaussian basis sets with density fitting. Elements beyond Kr have scalar-relativistic core potentials, and lighter ones no relativity.", "search": "The learned potential OrbMol-v2 searched each molecule's shapes, conformers and spins. It sought the path from random guesses with the bonds half made, and by drawing the free molecules together, and followed each saddle down on both sides. Isomers of one complex are taken to interconvert freely.", "structures": "The lowest few forms of each molecule and the lowest path's saddles were relaxed in ωB97X-D3(BJ), in def2-TZVP with def2-SVP on C and H. So were that path's intermediates, and the reactants' complex and the deepest one where the potential binds them by over 34 kJ/mol, in one whole spin. That functional also gave the harmonic vibrations (by finite differences), the dipoles, the Mayer bond orders and the Hirshfeld charges, whose free atoms are spherical, spin-restricted Hartree–Fock ones.", "energies": "Single points on those structures in def2-TZVPD, with no counterpoise correction. ωB97M-V is the main method, and each molecule has the spin that is lowest in it. Open shells are unrestricted, and so is a singlet saddle, pair's complex or molecule with a partly filled d shell, where ωB97X-D3(BJ) finds that lower. Those states were tested for stability only in that functional, from which the others start. The d⁰ molecules of Cr, Ru and Os were tested too, unless a doubt says otherwise, but are taken as open shells only where all four functionals prefer that by 8 kJ/mol or more, since exact exchange favours it. Other singlet molecules are restricted and untested. r²SCAN has no exact exchange, and usually puts barriers too low. Spin–orbit coupling is left out, but for the levels of free O, OH and halogen atoms, which are from separate first-order PBE0 runs in our DFT code.", "thermal_terms": "Ideal gases at 1 bar, of rigid rotors with unscaled harmonic vibrations, each in one conformer. The entropy of modes under about 100 cm⁻¹ is damped by Grimme's formula. All the methods share these terms.", "rates": "Transition-state theory from the free reactants over each saddle, with Eckart's tunnelling. That is in series with their meeting, as hard spheres 5 Å across, and with the products' parting, by detailed balance with such a meeting (or for a single product, with its falling apart at kT/h). They're forward rates, in the limit of high pressure, with any complex in a steady state. An error of 10 kJ/mol changes one eightfold at 300 °C. The shared entropies' error can be tenfold too, and isn't in the spread."}, "known_errors": ["Against measurements on small molecules, ωB97M-V missed three of our five marks. Its reaction enthalpies are off by 7 kJ/mol on average (8%) in 27 cases with no transition metal, which passed, and by 20 (24%) in 14 with one, which missed. Its 16 rates of abstraction are off threefold on average, which passed. Its 12 other rates are off twentyfold, and their changes between like cases by 106%, which missed. The worst are its only two of transition metals: Ti(NMe2)4 with NH3 is ten million times too slow, for no known reason, and Fe(CO)4 with H2, which changes spin, 20,000 times too fast. Its 20 activation energies are off by 7 kJ/mol (42%), which missed. In that order CCSD(T), which lacks that Ti case, is off by 6%, 16%, elevenfold, eightfold and 21%. Four more cases have no calculated rate. Nearly all the rates are of silanes and germanes, and none is of Mo, W, Ru, Rh or Ir, nor of an exchange between centres, a silylation, an addition to an oxo or a transfer of O.", "In 47 random cases with a rate, most of them small, a separate search from other random starts gave one over ten times higher in 1 (2%), by 300,000 times, and over ten times lower in 2.", "DFT refines only the potential's lowest saddle for a stage, unless that fails. "], "molecules": {"W((CH3)3CN)2(N(CH3)2)2": {"spin": "singlet", "reacting_bonds": ["C–H 1.10 Å, order 0.95"], "charges_e": ["W +0.65", "C -0.07"], "dipole_D": 0.29, "symmetry_number": 2}, "H": {"spin": "doublet", "dipole_D": 0.0, "symmetry_number": 1}, "W((CH3)3CN)2(CH3NCH2)(N(CH3)2)": {"spin": "doublet", "charges_e": ["W +0.65"], "dipole_D": 0.87, "symmetry_number": 1}, "H2": {"spin": "singlet", "reacting_bonds": ["H–H 0.76 Å, order 1.00"], "dipole_D": 0.0, "symmetry_number": 2}}, "reaction_enthalpy_at_298_K_kJ_mol": {"ωB97M-V": -56.9, "PW6B95-D3(BJ)": -63.7, "PBE0-D3(BJ)": -54.5, "r²SCAN-D4": -73.6, "range": "19.1 kJ/mol, 31% of their mean size", "signs": "agree"}, "of_which_zero_point_kJ_mol": -11.8, "reaction_entropy_at_298_K_J_mol_K": 34.9, "ωB97M-V_reaction_free_energy_at_1_bar_kJ_mol": {"100 °C": -69.9, "200 °C": -73.6, "300 °C": -77.4, "400 °C": -81.3}, "paths": [{"whole_spin": "doublet", "tries": 224, "path": "The lowest found. A lower one may exist.", "stages": [{"saddle_between": "the reactants' complex and the products' complex, by descents on the potential, whose saddle is like this one", "imaginary_mode_cm-1": "1207i", "enthalpy_over_the_free_reactants_at_298_K_kJ_mol": {"ωB97M-V": 13.0, "PW6B95-D3(BJ)": 1.7, "PBE0-D3(BJ)": -1.9, "r²SCAN-D4": -18.9, "range": "31.9 kJ/mol, 359% of their mean size", "signs": "differ"}, "of_which_zero_point_kJ_mol": -5.6, "entropy_at_298_K_J_mol_K": -90.5, "parting": ["C–H 1.27 Å, order 0.61"], "forming": ["H–H 1.06 Å, order 0.35"], "charge_on_the_first_reactants_atoms_e": 0.07, "spin_on_them": 0.5, "structure_Å": "W 0.00 0.00 0.00; C 1.20 3.31 -1.38; H 1.35 4.38 -1.57; H 1.28 2.76 -2.34; H 1.99 2.95 -0.71; C -0.18 3.06 -0.75; C -0.29 3.78 0.60; H -1.26 3.57 1.07; H 0.50 3.43 1.29; H -0.18 4.87 0.48; C -1.29 3.53 -1.69; H -2.28 3.33 -1.25; H -1.21 4.61 -1.89; H -1.23 2.99 -2.65; N -0.34 1.64 -0.53; C 2.76 1.40 2.16; H 2.63 2.18 1.40; H 1.92 1.46 2.87; H 3.70 1.59 2.70; C 2.78 0.01 1.50; C 3.91 -0.06 0.45; H 4.89 0.10 0.92; H 3.91 -1.05 -0.04; H 3.76 0.71 -0.32; C 2.97 -1.08 2.56; H 2.96 -2.07 2.09; H 3.93 -0.95 3.09; H 2.15 -1.03 3.30; N 1.53 -0.22 0.83; C -0.75 -0.87 -2.79; H -1.33 0.05 -2.67; H -0.07 -0.74 -3.65; H -1.45 -1.69 -3.04; N 0.00 -1.17 -1.58; C 0.81 -2.36 -1.70; H 0.19 -3.25 -1.90; H 1.53 -2.27 -2.54; H 1.38 -2.54 -0.78; C -1.15 -1.37 2.38; H -0.28 -2.02 2.21; H -0.82 -0.70 3.40; H -2.03 -1.94 2.71; N -1.42 -0.49 1.31; C -2.67 0.24 1.45; H -2.84 0.88 0.58; H -2.66 0.88 2.35; H -3.52 -0.46 1.54; H -0.52 -0.07 4.20"}], "lowest_complexes_found": [{"what": "the reactants' complex", "enthalpy_over_the_free_reactants_at_298_K_kJ_mol": {"ωB97M-V": -42.2, "PW6B95-D3(BJ)": -45.7, "PBE0-D3(BJ)": -40.5, "r²SCAN-D4": -58.0, "range": "17.5 kJ/mol, 38% of their mean size", "signs": "agree"}, "entropy_at_298_K_J_mol_K": -104.0, "parting": ["C–H 1.11 Å, order 0.93"], "forming": ["H–H 2.85 Å, order 0.00"], "other_bonds_between_the_two": ["W–H 1.77 Å, order 0.90"], "charge_on_the_first_reactants_atoms_e": 0.11, "spin_on_them": 0.94}]}], "rates": {"°C": [100, 200, 300, 400], "log10_rate_constant_cm3_per_molecule_and_s": {"ωB97M-V": [-12.6, -12.1, -11.8, -11.6], "PW6B95-D3(BJ)": [-11.1, -11.0, -10.8, -10.7], "PBE0-D3(BJ)": [-10.8, -10.7, -10.6, -10.5], "r²SCAN-D4": [-8.9, -9.1, -9.2, -9.3], "range": [3.7, 3.0, 2.6, 2.3]}, "ωB97M-V_log10_chance_per_collision": [-3.9, -3.5, -3.3, -3.0], "ωB97M-V_limited_at_300_°C_by": "a saddle", "ωB97M-V_tunnelling_factor_at_the_highest_saddle": [2.4, 1.7, 1.5, 1.3]}, "run_times": ["search over shapes, conformers and spins, with the learned potential OrbMol-v2, 2 runs (46 to 47 atoms): 256 to 465 s each on 16 vCPUs (AMD EPYC).", "ωB97X-D3(BJ) relaxations and vibrations, and single points in four functionals, in PySCF, 2 runs (46 to 47 atoms): 10,201 to 19,885 s each on 32 vCPUs (AMD EPYC).", "ωB97X-D3(BJ) relaxations and vibrations, and single points in four functionals, in PySCF, 2 runs (1 to 2 atoms): 3 to 8 s each on 4 vCPUs (AMD EPYC).", "search over shapes, conformers and spins, with the learned potential OrbMol-v2 (2 atoms): 12 s on 4 vCPUs (Intel Xeon).", "search for a reaction's path, with the learned potential OrbMol-v2 (48 atoms): 2,758 s on 16 vCPUs (Intel Xeon).", "ωB97X-D3(BJ) saddle search and vibrations, and single points in four functionals, in PySCF (48 atoms): 20,143 s on 32 vCPUs (Intel Xeon).", "ωB97X-D3(BJ) relaxation of a complex, its vibrations, and single points in four functionals, in PySCF (48 atoms): 20,973 s on 32 vCPUs (Intel Xeon).", "search for a reaction's path, with the learned potential OrbMol-v2 (48 atoms): 1,309 s on 32 vCPUs (Intel Xeon)."]}